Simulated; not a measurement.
{"material": "Fm-3m CaS(100) on Cmcm Ta₃N₅(001)", "family": "junctions of semiconductors and insulators", "design": {"substrate": "Ta3N5", "film": "CaS", "fit": 1}, "method": "One abrupt interface between two stoichiometric slabs in vacuum, at 0 K, with the film strained to the substrate. Indices are on the axes of each space group's standard setting. Each crystal was relaxed beforehand in r²SCAN+rVV10 in VASP. The learned potential PET-MAD ranked its faces and endings, and with D3 chose the arrangement, and but for magnetic metals and some other magnets set the film's thinning and inner displacements and each slab's far face, which DFT holds as they are. r²SCAN+rVV10 in our DFT code (PAW, 480 eV, dipole correction) relaxed up to 6 Å on each side of the interface, and the same atoms of each slab alone, for up to three pairs of endings. The values are those of the pair with the highest work of separation less the cost of its two cuts, which is the potential's less what the bare slabs gain in DFT. Band edges are those of the unstrained bulk crystals in HSE06, plus any spin–orbit shift from r²SCAN in VASP, lined up by the atoms' potentials in each slab's middle, and followed to the interface along any field there.", "check_against_measurements": {"summary": "The valence offsets were compared with published measurements on 103 pairs, whatever face was measured, and the conduction offsets on 40, many of them derived from measured gaps. They were 0.91 and 0.93 eV off (root mean square). Half of the valence offsets were within 0.38 eV, but 19 missed by over 1 eV, and the worst by 3.9 eV. Sorted afterwards, those with a face that is said to be made neutral by a partly filled plane, or with a warning of a field, did no better than predicting no change, and those with a gap of over 6 eV were about 1.2 eV off. The work and the dipole are unchecked. About a fifth of the library was added after this comparison: most of its magnets, ordered alloys and semimetals, every crystal of over 24 atoms, and those with Pr, Nd or a noble gas.", "properties": {"valence offset": {"bar": "missed, with a mean error in a change of 0.92 eV, against a bar of 0.35 and 1.76 for predicting no change", "least_change_taken_as_resolved": "0.95 eV"}, "conduction offset": {"bar": "missed, with a mean error in a change of 0.70 eV, against a bar of 0.35 and 1.42 for predicting no change", "least_change_taken_as_resolved": "0.95 eV"}}}, "known_limit": "Our DFT code often warns that a k-mesh, which is shifted off Γ, lacks the crystal's symmetry. For 107 bulk crystals with that warning, the HSE06 gaps were within 0.1 eV of VASP's. Its effect on the slabs is untested.", "warnings": ["Nothing tests how far the two crystals would react in time, or whether this interface could be grown. Other faces, endings or oxygen contents can give very different values."], "substrate": {"formula": "Ta3N5", "space_group": "Cmcm", "lattice_lengths_A": [3.874, 10.24, 10.272], "face": "(001)", "cells_in_the_ending": 1, "outer_planes_before_relaxing": "TaN, N at 0.6 Å, TaN at 2.0 Å", "on_the_relaxed_bare_face": "each element's outermost atom lies at a depth of 0.0 Å for N and 0.2 Å for Ta", "hse06_gap_eV": 2.24, "r2scan_rvv10_gap_without_spin_orbit_coupling_eV": 1.58, "spin_orbit_coupling_included": true, "bare_ionisation_energy_eV": 5.39, "bare_electron_affinity_eV": 3.15}, "film": {"formula": "CaS", "space_group": "Fm-3m", "lattice_lengths_A": [5.684, 5.684, 5.684], "face": "(100)", "cells_in_the_ending": 1, "outer_planes_before_relaxing": "CaS, CaS at 2.8 Å", "on_the_relaxed_bare_face": "each element's outermost atom lies at a depth of 0.0 Å for S and 0.1 Å for Ca", "note": "The lattice lengths are the unstrained crystal's, and the bare levels the strained film's.", "hse06_gap_eV": 3.4, "r2scan_rvv10_gap_without_spin_orbit_coupling_eV": 2.75, "spin_orbit_coupling_included": false, "bare_ionisation_energy_eV": 5.42, "bare_electron_affinity_eV": 2.02}, "fit": "5 cells of CaS(100) on 4 of Ta₃N₅(001), with [011] along [100], in 79.3 Å² and 230 atoms; the film is strained by +1.9% and −3.6% in the plane and +0.5% along its normal", "values": {"valence_offset_eV": -0.32, "conduction_offset_eV": 0.84, "work_of_separation_J_per_m2": 1.0, "shortest_distance_across_A": 2.42, "interface_dipole_eV": -0.29, "alignment": "straddling (type I), with the lower conduction edge in Ta₃N₅ and the higher valence edge in Ta₃N₅"}, "standard_errors": {}, "definitions": {"valence_offset_eV": "The film's valence edge less the substrate's.", "conduction_offset_eV": "The film's conduction edge less the substrate's.", "work_of_separation_J_per_m2": "The energy to part the interface into two relaxed slabs, with the film still strained.", "shortest_distance_across_A": "The shortest distance between an atom of the substrate and one of the film.", "interface_dipole_eV": "How far joining raises the film's levels against the substrate's, from where a common vacuum level puts them."}, "search": ["the learned potential PET-MAD, with D3's dispersion, relaxed 32 placings, and has a work of separation of 0.99 J/m² for this one", "Ta₃N₅ ends, before relaxing and in one cell of its face, in TaN, N at 0.6 Å, TaN at 2.0 Å", "CaS ends, before relaxing and in one cell of its face, in CaS, CaS at 2.8 Å"], "other_endings": [], "bonding": "shortest distance across 2.42 Å (Ca–N, the film's atom first); contacts within 1.17 times their covalent radii and 0.7 Å of both atoms' shortest: Ca–N 7.6 per nm² at 2.42–2.79 Å, S–Ta 5.0 per nm² at 2.49–3.02 Å, Ca–Ta 2.5 per nm² at 3.15–3.24 Å", "structure": {"cell_A": [[3.874, 0.0, 0.0], [0.0, 20.481, 0.0], [0.0, 0.0, 57.6]], "symbols": "Ta N N Ta N N N Ta Ta N N Ta N N N Ta Ta N N Ta N N N Ta Ta N N Ta N N N Ta Ta N N Ta N N N Ta Ta N N Ta N N N Ta Ta N N Ta N N N Ta Ta N N Ta N N N Ta Ta N N Ta N N N Ta Ta N N Ta N N N Ta Ta N N Ta N N N Ta Ta N N Ta N N N Ta Ta N N Ta N N N Ta Ta N N Ta N N N Ta Ta N N Ta N N N Ta Ta N N Ta N N N Ta Ta N N Ta N N N Ta Ta N N Ta N N N Ta Ta N N Ta N N N Ta Ta N N Ta N N N Ta Ca S Ca S Ca S Ca S Ca S Ca S Ca S Ca S Ca S Ca S Ca S Ca S Ca S Ca S Ca S Ca S Ca S Ca S Ca S Ca S Ca S Ca S Ca S Ca S Ca S Ca S Ca S Ca S Ca S Ca S Ca S Ca S Ca S Ca S Ca S", "substrate_atoms": 160, "positions_from_the_learned_potential_A": [[3.87, 11.7, 7.13], [1.93, 12.26, 6.86], [1.94, 15.06, 7.58], [1.94, 13.48, 8.69], [3.87, 12.75, 8.8], [1.94, 14.9, 10.19], [1.94, 12.23, 10.6], [0.0, 11.62, 10.8], [1.94, 13.99, 12.01], [0.0, 13.4, 12.15], [0.0, 10.72, 12.62], [0.0, 12.26, 13.96], [1.94, 12.93, 13.96], [0.0, 10.72, 15.3], [0.0, 13.4, 15.77], [1.94, 13.99, 15.91], [3.87, 11.61, 17.14], [1.94, 12.2, 17.28], [1.94, 14.88, 17.75], [1.94, 13.34, 19.1], [0.0, 12.67, 19.1], [1.94, 14.88, 20.44], [1.94, 12.2, 20.91], [3.87, 11.61, 21.05], [1.94, 13.99, 22.28], [0.0, 13.4, 22.42], [0.0, 10.72, 22.89], [0.0, 12.26, 24.23], [1.94, 12.93, 24.23], [0.0, 10.72, 25.58], [0.0, 13.4, 26.04], [1.94, 13.99, 26.18], [0.04, 11.59, 27.4], [1.99, 12.23, 27.6], [2.01, 14.92, 28.03], [2.09, 13.44, 29.43], [0.15, 12.75, 29.35], [1.82, 14.92, 30.79], [2.19, 12.23, 31.17], [0.22, 11.69, 31.06], [1.93, 16.82, 7.13], [3.87, 17.38, 6.86], [3.87, 20.18, 7.58], [3.87, 18.6, 8.69], [1.94, 17.87, 8.8], [0.0, 20.02, 10.19], [3.87, 17.35, 10.6], [1.94, 16.74, 10.8], [0.0, 19.11, 12.01], [1.94, 18.52, 12.15], [1.94, 15.84, 12.62], [1.94, 17.38, 13.96], [0.0, 18.05, 13.96], [1.94, 15.84, 15.3], [1.94, 18.52, 15.77], [0.0, 19.11, 15.91], [1.94, 16.73, 17.14], [0.0, 17.32, 17.28], [3.87, 20.0, 17.75], [3.87, 18.46, 19.1], [1.94, 17.79, 19.1], [3.87, 20.0, 20.44], [0.0, 17.32, 20.91], [1.94, 16.73, 21.05], [0.0, 19.11, 22.28], [1.94, 18.52, 22.42], [1.94, 15.84, 22.89], [1.94, 17.38, 24.23], [0.0, 18.05, 24.23], [1.94, 15.84, 25.58], [1.94, 18.52, 26.04], [0.0, 19.11, 26.18], [1.91, 16.75, 27.38], [3.83, 17.34, 27.56], [3.85, 20.02, 28.01], [3.75, 18.54, 29.4], [1.82, 17.86, 29.32], [0.06, 20.0, 30.74], [3.67, 17.31, 31.1], [1.74, 16.74, 31.05], [3.87, 1.46, 7.13], [1.93, 2.02, 6.86], [1.94, 4.82, 7.58], [1.94, 3.24, 8.69], [3.87, 2.51, 8.8], [1.94, 4.66, 10.19], [1.94, 1.99, 10.6], [0.0, 1.38, 10.8], [1.94, 3.75, 12.01], [0.0, 3.16, 12.15], [0.0, 0.48, 12.62], [0.0, 2.02, 13.96], [1.94, 2.69, 13.96], [0.0, 0.48, 15.3], [0.0, 3.16, 15.77], [1.94, 3.75, 15.91], [3.87, 1.37, 17.14], [1.94, 1.96, 17.28], [1.94, 4.64, 17.75], [1.94, 3.1, 19.1], [0.0, 2.43, 19.1], [1.94, 4.64, 20.44], [1.94, 1.96, 20.91], [3.87, 1.37, 21.05], [1.94, 3.75, 22.28], [0.0, 3.16, 22.42], [0.0, 0.48, 22.89], [0.0, 2.02, 24.23], [1.94, 2.69, 24.23], [0.0, 0.48, 25.58], [0.0, 3.16, 26.04], [1.94, 3.75, 26.18], [0.05, 1.39, 27.39], [1.99, 1.97, 27.56], [2.05, 4.64, 27.98], [2.07, 3.13, 29.43], [0.15, 2.39, 29.37], [1.72, 4.71, 30.49], [2.19, 2.0, 31.25], [0.2, 1.31, 31.13], [1.93, 6.58, 7.13], [3.87, 7.14, 6.86], [3.87, 9.94, 7.58], [3.87, 8.36, 8.69], [1.94, 7.63, 8.8], [0.0, 9.78, 10.19], [3.87, 7.11, 10.6], [1.94, 6.5, 10.8], [0.0, 8.87, 12.01], [1.94, 8.28, 12.15], [1.94, 5.6, 12.62], [1.94, 7.14, 13.96], [0.0, 7.81, 13.96], [1.94, 5.6, 15.3], [1.94, 8.28, 15.77], [0.0, 8.87, 15.91], [1.94, 6.49, 17.14], [0.0, 7.08, 17.28], [3.87, 9.76, 17.75], [3.87, 8.22, 19.1], [1.94, 7.55, 19.1], [3.87, 9.76, 20.44], [0.0, 7.08, 20.91], [1.94, 6.49, 21.05], [0.0, 8.87, 22.28], [1.94, 8.28, 22.42], [1.94, 5.6, 22.89], [1.94, 7.14, 24.23], [0.0, 7.81, 24.23], [1.94, 5.6, 25.58], [1.94, 8.28, 26.04], [0.0, 8.87, 26.18], [1.91, 6.49, 27.41], [3.81, 7.12, 27.61], [3.81, 9.78, 28.04], [3.67, 8.31, 29.58], [1.73, 7.59, 29.44], [0.05, 9.89, 30.75], [3.54, 7.02, 31.3], [1.62, 6.41, 31.08], [2.81, 2.57, 50.66], [0.88, 0.52, 50.74], [0.87, 0.52, 47.89], [2.81, 2.57, 47.86], [2.81, 2.57, 45.03], [0.87, 0.53, 45.03], [0.87, 0.53, 42.17], [2.81, 2.57, 42.17], [2.81, 2.57, 39.32], [0.87, 0.53, 39.32], [0.88, 0.51, 36.41], [2.79, 2.61, 36.45], [2.59, 2.85, 33.59], [0.61, 0.87, 33.6], [2.81, 18.96, 50.66], [0.88, 16.91, 50.74], [0.87, 16.91, 47.89], [2.81, 18.96, 47.86], [2.81, 18.96, 45.03], [0.87, 16.91, 45.03], [0.87, 16.91, 42.17], [2.81, 18.96, 42.17], [2.81, 18.96, 39.32], [0.87, 16.91, 39.32], [0.91, 16.9, 36.36], [2.86, 18.95, 36.36], [3.51, 18.88, 33.0], [1.6, 16.94, 33.52], [2.81, 14.86, 50.66], [0.88, 12.81, 50.74], [0.87, 12.81, 47.89], [2.81, 14.86, 47.86], [2.81, 14.86, 45.03], [0.87, 12.81, 45.03], [0.87, 12.81, 42.17], [2.81, 14.86, 42.17], [2.81, 14.86, 39.32], [0.87, 12.81, 39.32], [0.83, 12.82, 36.48], [2.8, 14.82, 36.34], [2.53, 14.3, 33.04], [0.58, 12.48, 33.59], [2.81, 10.76, 50.66], [0.88, 8.72, 50.74], [0.87, 8.72, 47.89], [2.81, 10.76, 47.86], [2.81, 10.77, 45.03], [0.87, 8.72, 45.03], [0.87, 8.72, 42.17], [2.81, 10.77, 42.17], [2.81, 10.77, 39.32], [0.87, 8.72, 39.32], [0.87, 8.72, 36.58], [2.78, 10.77, 36.52], [2.7, 10.46, 33.74], [0.91, 8.64, 33.85], [2.81, 6.67, 50.66], [0.88, 4.62, 50.74], [0.87, 4.62, 47.89], [2.81, 6.67, 47.86], [2.81, 6.67, 45.03], [0.87, 4.62, 45.03], [0.87, 4.62, 42.17], [2.81, 6.67, 42.17], [2.81, 6.67, 39.32], [0.87, 4.62, 39.32], [0.88, 4.64, 36.51], [2.82, 6.67, 36.62], [2.96, 6.78, 33.93], [0.93, 4.9, 33.61]], "relaxed_positions_A": [[3.87, 11.7, 7.13], [1.93, 12.26, 6.86], [1.94, 15.06, 7.58], [1.94, 13.48, 8.69], [3.87, 12.75, 8.8], [1.94, 14.9, 10.19], [1.94, 12.23, 10.6], [0.0, 11.62, 10.8], [1.94, 13.99, 12.01], [0.0, 13.4, 12.15], [0.0, 10.72, 12.62], [0.0, 12.26, 13.96], [1.94, 12.93, 13.96], [0.0, 10.72, 15.3], [0.0, 13.4, 15.77], [1.94, 13.99, 15.91], [3.87, 11.61, 17.14], [1.94, 12.2, 17.28], [1.94, 14.88, 17.75], [1.94, 13.34, 19.1], [0.0, 12.67, 19.1], [1.94, 14.88, 20.44], [1.94, 12.2, 20.91], [3.87, 11.61, 21.05], [1.94, 13.99, 22.28], [0.0, 13.4, 22.42], [0.0, 10.72, 22.89], [0.0, 12.26, 24.23], [1.94, 12.93, 24.23], [0.0, 10.72, 25.58], [0.0, 13.4, 26.04], [1.94, 13.99, 26.18], [0.03, 11.6, 27.4], [1.99, 12.22, 27.59], [1.99, 14.91, 28.02], [2.07, 13.47, 29.41], [0.13, 12.76, 29.35], [1.87, 14.92, 30.8], [2.16, 12.22, 31.18], [0.19, 11.69, 31.06], [1.93, 16.82, 7.13], [3.87, 17.38, 6.86], [3.87, 20.18, 7.58], [3.87, 18.6, 8.69], [1.94, 17.87, 8.8], [0.0, 20.02, 10.19], [3.87, 17.35, 10.6], [1.94, 16.74, 10.8], [0.0, 19.11, 12.01], [1.94, 18.52, 12.15], [1.94, 15.84, 12.62], [1.94, 17.38, 13.96], [0.0, 18.05, 13.96], [1.94, 15.84, 15.3], [1.94, 18.52, 15.77], [0.0, 19.11, 15.91], [1.94, 16.73, 17.14], [0.0, 17.32, 17.28], [3.87, 20.0, 17.75], [3.87, 18.46, 19.1], [1.94, 17.79, 19.1], [3.87, 20.0, 20.44], [0.0, 17.32, 20.91], [1.94, 16.73, 21.05], [0.0, 19.11, 22.28], [1.94, 18.52, 22.42], [1.94, 15.84, 22.89], [1.94, 17.38, 24.23], [0.0, 18.05, 24.23], [1.94, 15.84, 25.58], [1.94, 18.52, 26.04], [0.0, 19.11, 26.18], [1.91, 16.76, 27.38], [3.84, 17.33, 27.55], [3.86, 20.02, 28.0], [3.79, 18.56, 29.39], [1.85, 17.85, 29.31], [0.04, 20.0, 30.75], [3.72, 17.31, 31.1], [1.79, 16.74, 31.05], [3.87, 1.46, 7.13], [1.93, 2.02, 6.86], [1.94, 4.82, 7.58], [1.94, 3.24, 8.69], [3.87, 2.51, 8.8], [1.94, 4.66, 10.19], [1.94, 1.99, 10.6], [0.0, 1.38, 10.8], [1.94, 3.75, 12.01], [0.0, 3.16, 12.15], [0.0, 0.48, 12.62], [0.0, 2.02, 13.96], [1.94, 2.69, 13.96], [0.0, 0.48, 15.3], [0.0, 3.16, 15.77], [1.94, 3.75, 15.91], [3.87, 1.37, 17.14], [1.94, 1.96, 17.28], [1.94, 4.64, 17.75], [1.94, 3.1, 19.1], [0.0, 2.43, 19.1], [1.94, 4.64, 20.44], [1.94, 1.96, 20.91], [3.87, 1.37, 21.05], [1.94, 3.75, 22.28], [0.0, 3.16, 22.42], [0.0, 0.48, 22.89], [0.0, 2.02, 24.23], [1.94, 2.69, 24.23], [0.0, 0.48, 25.58], [0.0, 3.16, 26.04], [1.94, 3.75, 26.18], [0.04, 1.4, 27.39], [1.99, 1.97, 27.56], [2.0, 4.63, 27.98], [2.05, 3.13, 29.43], [0.14, 2.38, 29.37], [1.75, 4.69, 30.52], [2.17, 1.99, 31.25], [0.19, 1.31, 31.14], [1.93, 6.58, 7.13], [3.87, 7.14, 6.86], [3.87, 9.94, 7.58], [3.87, 8.36, 8.69], [1.94, 7.63, 8.8], [0.0, 9.78, 10.19], [3.87, 7.11, 10.6], [1.94, 6.5, 10.8], [0.0, 8.87, 12.01], [1.94, 8.28, 12.15], [1.94, 5.6, 12.62], [1.94, 7.14, 13.96], [0.0, 7.81, 13.96], [1.94, 5.6, 15.3], [1.94, 8.28, 15.77], [0.0, 8.87, 15.91], [1.94, 6.49, 17.14], [0.0, 7.08, 17.28], [3.87, 9.76, 17.75], [3.87, 8.22, 19.1], [1.94, 7.55, 19.1], [3.87, 9.76, 20.44], [0.0, 7.08, 20.91], [1.94, 6.49, 21.05], [0.0, 8.87, 22.28], [1.94, 8.28, 22.42], [1.94, 5.6, 22.89], [1.94, 7.14, 24.23], [0.0, 7.81, 24.23], [1.94, 5.6, 25.58], [1.94, 8.28, 26.04], [0.0, 8.87, 26.18], [1.9, 6.5, 27.41], [3.8, 7.11, 27.61], [3.82, 9.77, 28.03], [3.68, 8.34, 29.56], [1.74, 7.59, 29.44], [0.02, 9.87, 30.78], [3.56, 7.01, 31.28], [1.63, 6.41, 31.08], [2.8, 2.57, 50.67], [0.86, 0.52, 50.75], [0.86, 0.53, 47.9], [2.8, 2.57, 47.87], [2.8, 2.57, 45.04], [0.86, 0.53, 45.04], [0.86, 0.53, 42.19], [2.8, 2.57, 42.19], [2.8, 2.57, 39.33], [0.86, 0.53, 39.33], [0.86, 0.52, 36.44], [2.78, 2.62, 36.45], [2.57, 2.85, 33.59], [0.57, 0.88, 33.62], [2.8, 18.96, 50.67], [0.86, 16.91, 50.75], [0.86, 16.91, 47.9], [2.8, 18.96, 47.87], [2.8, 18.96, 45.04], [0.86, 16.91, 45.04], [0.86, 16.91, 42.19], [2.8, 18.96, 42.19], [2.8, 18.96, 39.33], [0.86, 16.91, 39.33], [0.9, 16.9, 36.39], [2.84, 18.96, 36.39], [3.57, 18.87, 32.99], [1.67, 16.94, 33.52], [2.8, 14.86, 50.67], [0.86, 12.81, 50.75], [0.86, 12.81, 47.9], [2.8, 14.86, 47.87], [2.8, 14.86, 45.04], [0.86, 12.82, 45.04], [0.86, 12.82, 42.19], [2.8, 14.86, 42.19], [2.8, 14.86, 39.33], [0.86, 12.82, 39.33], [0.82, 12.81, 36.5], [2.79, 14.82, 36.34], [2.49, 14.27, 33.05], [0.54, 12.46, 33.6], [2.8, 10.76, 50.67], [0.86, 8.72, 50.75], [0.86, 8.72, 47.9], [2.8, 10.77, 47.87], [2.8, 10.77, 45.04], [0.86, 8.72, 45.04], [0.86, 8.72, 42.19], [2.8, 10.77, 42.19], [2.8, 10.77, 39.33], [0.86, 8.72, 39.33], [0.85, 8.73, 36.6], [2.76, 10.77, 36.52], [2.67, 10.45, 33.71], [0.89, 8.63, 33.87], [2.8, 6.67, 50.67], [0.86, 4.62, 50.75], [0.86, 4.62, 47.9], [2.8, 6.67, 47.87], [2.8, 6.67, 45.04], [0.86, 4.62, 45.04], [0.86, 4.62, 42.19], [2.8, 6.67, 42.19], [2.8, 6.67, 39.33], [0.86, 4.62, 39.33], [0.86, 4.64, 36.53], [2.8, 6.67, 36.62], [2.93, 6.78, 33.93], [0.91, 4.91, 33.6]], "largest_force_eV_per_A": 0.037}, "run_times": ["structure search with the learned potential PET-MAD and D3 (230 atoms): 458 s on 16 vCPUs (AMD EPYC).", "r²SCAN+rVV10 potentials and edges of a bulk crystal in our DFT code, 2 runs (2 to 16 atoms): 4 to 6 s each on 16 vCPUs (AMD EPYC).", "HSE06 band edges of a bulk crystal in our DFT code, 2 runs (2 to 16 atoms): 10 to 13 s each on 16 vCPUs (AMD EPYC, Intel Xeon).", "r²SCAN+rVV10 relaxation of a slab in our DFT code, 3 runs (70 to 230 atoms): 42 to 838 s each on 16 vCPUs (AMD EPYC).", "r²SCAN+rVV10 single point of a slab in our DFT code (230 atoms): 353 s on 60 vCPUs (AMD EPYC).", "r²SCAN+rVV10 single point of a slab in our DFT code, 2 runs (70 to 160 atoms): 33 to 93 s each on 16 vCPUs (AMD EPYC)."]}